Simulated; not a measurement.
{"subject": "a clean grain boundary", "material": "RhAl (CsCl type)", "boundary": "Σ77 (8-23)[11-2] symmetric tilt boundary", "method": "Plane-wave PAW DFT in our DFT code, at 0 K, without vibrations or spin–orbit coupling. The cell is a periodic bicrystal of 136 atoms, with two equivalent boundaries about 12 Å apart. r²SCAN relaxed its atoms (to 0.01 eV/Å, from a shaken start in place of the program's test for saddles) and its third vector, with the other two held at r²SCAN's bulk lattice. The boundary's energy is the bicrystal's excess over the perfect crystal, on the same k-points in the plane. The work of separation is the energy to part one boundary into two faces in the same repeat, so it has no plastic work and no larger reconstruction. The faces are as the cut leaves them, and may keep part of the boundary. r²SCAN relaxed the faces on a coarser mesh, and their energy is on the bicrystal's. The values in PBEsol and RPBE are single points on r²SCAN's structures, scaled evenly to each method's own bulk volume. The bicrystal's mesh has 44 k-points, a Gaussian smearing of 0.15 eV is extrapolated to none, and the smooth cutoff's middle is 450 eV in r²SCAN, 450 eV in PBEsol and 450 eV in RPBE. The search for lower electronic states was on for these energies.", "search": "Potentials only proposed the structures. 507 trials, many with annealing, varied the grains' slide and the boundary's number of atoms, in one coincidence cell alone, at the crystal's own composition. Most ran on the learned potential NEP89, and the learned potential PET-MAD ranked the best. The first two searches, which were independent, ended on the same energy. r²SCAN relaxed 3 candidates, and this is the lowest that ended soundly, or the simplest within 0.003 J/m² plus 0.7% of it. The cut is the weakest that the potential found among 119 flat and wavy ones, with the two weakest compared in r²SCAN.", "lab_check": "Our energies of conducting compounds' boundaries have no lab check, as we found no usable measurement.", "our_tests": "These are of samples from all our crystals. Of 62 boundaries searched again, about three times as long and from other seeds, 4 fell by 3 to 5% in energy and no other by over 1%. In 30, grains 1.7 times as thick changed the energy by 1.3% on average (at most 6.5%), and the excess volume by 0.03 Å (10% of its mean). Relaxing 13 again, with no symmetry and the program's own tolerances and test for saddles, left 12 within 0.5%, while one grain of the other transformed. On six, VASP's r²SCAN was within 3% of our DFT code's in the work of separation, and in the energy within 4%, or 0.003 J/m² for a twin of 0.02.", "doubts": ["Its work of separation is an upper bound, as a larger repeat or a further search may find a weaker cut."], "geometry": {"relation": "The upper grain is the lower one turned by 180° about the boundary's normal.", "disorientation_deg": 48.5, "lower_grain's_directions": {"x": "[11-2]", "y": "[1 19 10]"}, "r²SCAN_lattice_constants_A": [2.979, 2.979, 2.979], "in_series": ["symmetric tilt about [11-2], at 72.6° (the tilt angle, which is 0° on (1-10))"]}, "boundary_energy_J_m2": {"r²SCAN": 1.677, "PBEsol": 1.635, "RPBE": 1.43}, "work_of_separation_J_m2": {"r²SCAN": 3.24, "PBEsol": 3.48, "RPBE": 2.64}, "agreement": "The methods agree on the sign of the boundary's energy, and span 15% of r²SCAN's value. The methods agree on the sign of the work of separation, and span 26% of r²SCAN's value.", "r²SCAN_form": {"about": "A bond joins unlike atoms within 3.22 Å, so any between like atoms go uncounted. An atom is disturbed if its nearest shells, of twelve or more atoms, lie, as a root mean square, over a tenth of the shortest bond from their places in either grain. A hole's radius is the distance from its middle to the nearest nucleus. Counts are for one boundary.", "excess_volume_A3_per_A2": 0.47, "repeat_in_coincidence_cells": 1, "repeat's_area_A2": 77.8, "the_boundary's_plane_is": "no mirror or glide plane", "disturbed_atoms_per_nm2": 36.0, "net_bonds_missing_per_nm2": 14.1, "bonds_cut_in_separation_per_nm2": 27.0, "shortest_distances_A": {"bicrystal": {"Al–Al": 2.54, "Al–Rh": 2.38, "Rh–Rh": 2.46}, "bulk": {"Al–Al": 2.98, "Al–Rh": 2.58, "Rh–Rh": 2.98}}, "roomiest_hole's_radius_A": {"bicrystal": 2.25, "bulk": 1.67}}, "r²SCAN_sites": {"about": "The 12 most disturbed of the boundary's unlike sites, and then the bulk's.", "columns": ["element", "height_over_the_boundary_A", "in_each_repeat", "bonds", "shortest_bond_A", "mean_bond_A", "voronoi_volume_A3", "bader_charge_e"], "rows": [["Al", 0.03, 1, 7, 2.57, 2.61, 14.7, 1.89], ["Al", 0.03, 1, 7, 2.42, 2.5, 12.7, 2.02], ["Rh", 0.03, 1, 7, 2.49, 2.54, 13.8, -2.85], ["Rh", 0.04, 1, 8, 2.52, 2.64, 14.6, -2.3], ["Al", 0.02, 1, 9, 2.56, 2.8, 16.1, 1.8], ["Rh", -0.26, 1, 9, 2.54, 2.81, 16.3, -1.56], ["Al", 0.35, 1, 6, 2.58, 2.78, 17.7, 1.66], ["Al", 1.31, 1, 6, 2.43, 2.59, 14.1, 1.87], ["Rh", 1.27, 1, 6, 2.38, 2.54, 13.5, -1.87], ["Rh", -1.19, 1, 6, 2.39, 2.54, 13.5, -1.86], ["Al", -1.23, 1, 6, 2.44, 2.55, 13.8, 1.92], ["Rh", -1.29, 1, 7, 2.47, 2.61, 13.9, -1.92], ["Rh", "bulk", null, 8, 2.58, 2.58, 13.2, -2.15], ["Al", "bulk", null, 8, 2.58, 2.58, 13.2, 2.15]]}, "r²SCAN_other_forms": [{"repeat_in_coincidence_cells": 1, "boundary_energy_J_m2": 1.714, "excess_volume_A3_per_A2": 0.46}, {"repeat_in_coincidence_cells": 1, "boundary_energy_J_m2": 1.739, "excess_volume_A3_per_A2": 0.48}], "r²SCAN_structure": {"about": "The relaxed bicrystal, in Cartesian Å. One boundary lies at z = 12.01, and the other at about 0.", "cell": [[7.296, 0.0, 0.0], [-1.216, 10.67, 0.0], [0.0, 0.0, 24.024]], "atoms": ["Al 1.22 3.02 0.02", "Al 1.11 9.71 0.03", "Al 2.41 5.61 0.03", "Rh 6.04 2.36 0.03", "Rh 4.82 6.34 0.04", "Al -0.02 7.07 0.35", "Rh 3.59 3.71 1.27", "Al 7.16 0.42 1.31", "Rh 2.37 7.78 1.36", "Al 6.04 4.46 1.43", "Al 4.81 8.51 1.52", "Rh 2.35 1.11 1.56", "Rh 1.14 5.11 2.02", "Al 4.80 1.70 2.09", "Rh -0.07 9.14 2.25", "Al 3.65 5.86 2.49", "Rh -0.05 2.52 2.68", "Al 2.41 9.88 2.69", "Rh 6.06 6.56 2.87", "Al 2.35 3.16 3.22", "Rh 4.82 10.51 3.39", "Al 1.19 7.21 3.47", "Rh 4.86 3.89 3.76", "Al 1.21 0.55 3.79", "Rh 3.64 7.93 3.99", "Al -0.04 4.60 4.19", "Rh 3.64 1.24 4.33", "Al 6.08 8.60 4.48", "Rh 2.42 5.28 4.71", "Al 6.08 1.94 4.86", "Rh 1.22 9.30 5.02", "Al 4.87 5.99 5.15", "Rh 1.21 2.63 5.39", "Al 3.64 9.99 5.56", "Rh -0.01 6.67 5.66", "Al 3.65 3.33 5.90", "Rh 0.02 0.01 6.07", "Al 2.45 7.36 6.18", "Rh 6.10 4.03 6.42", "Al 2.46 0.71 6.54", "Rh 4.88 8.06 6.70", "Al 1.22 4.71 6.93", "Rh 4.88 1.40 7.06", "Al 0.02 8.75 7.24", "Rh 3.67 5.42 7.37", "Al 0.02 2.10 7.62", "Rh 2.45 9.45 7.75", "Al 6.13 6.10 7.89", "Rh 2.46 2.77 8.09", "Al 4.88 10.15 8.30", "Rh 1.23 6.81 8.32", "Al 4.91 3.49 8.62", "Rh 1.29 0.19 8.75", "Al 3.73 7.52 8.86", "Rh 0.03 4.15 9.18", "Al 3.69 0.83 9.38", "Rh 6.13 8.17 9.40", "Al 2.44 4.83 9.59", "Rh 6.14 1.55 9.81", "Al 1.28 8.97 9.99", "Rh 4.94 5.59 10.05", "Al 1.25 2.25 10.52", "Rh 3.72 9.56 10.52", "Al 0.04 6.20 10.65", "Rh 3.75 2.93 10.72", "Al -1.13 10.25 10.78", "Rh 2.48 6.97 10.82", "Rh 2.45 0.38 11.75", "Al 4.86 7.65 12.03", "Al 4.97 0.96 12.04", "Al 3.67 5.06 12.04", "Rh 0.04 8.31 12.05", "Rh 1.26 4.33 12.05", "Al 6.10 3.60 12.36", "Rh 2.49 6.96 13.28", "Al -1.08 10.25 13.32", "Rh 3.71 2.89 13.37", "Al 0.04 6.21 13.44", "Al 1.27 2.16 13.54", "Rh 3.73 9.56 13.57", "Rh 4.94 5.56 14.03", "Al 1.28 8.97 14.10", "Rh 6.15 1.53 14.26", "Al 2.43 4.81 14.50", "Rh 6.13 8.15 14.69", "Al 3.67 0.79 14.70", "Rh 0.02 4.11 14.88", "Al 3.73 7.51 15.23", "Rh 1.26 0.16 15.40", "Al 4.89 3.46 15.48", "Rh 1.22 6.78 15.77", "Al 4.87 10.12 15.81", "Rh 2.44 2.74 16.00", "Al 6.12 6.07 16.20", "Rh 2.44 9.44 16.34", "Al 0.00 2.07 16.49", "Rh 3.66 5.39 16.72", "Al 0.00 8.73 16.87", "Rh 4.86 1.37 17.03", "Al 1.21 4.68 17.16", "Rh 4.87 8.04 17.40", "Al 2.44 0.68 17.57", "Rh 6.09 4.00 17.67", "Al 2.43 7.34 17.91", "Rh 6.06 10.66 18.09", "Al 3.63 3.31 18.19", "Rh -0.02 6.64 18.43", "Al 3.62 9.96 18.55", "Rh 1.20 2.61 18.71", "Al 4.86 5.96 18.95", "Rh 1.20 9.27 19.07", "Al 6.06 1.92 19.25", "Rh 2.41 5.26 19.38", "Al 6.06 8.57 19.63", "Rh 3.62 1.22 19.76", "Al -0.05 4.57 19.90", "Rh 3.62 7.90 20.10", "Al 1.20 0.52 20.31", "Rh 4.85 3.86 20.33", "Al 1.17 7.18 20.63", "Rh 4.79 10.48 20.77", "Al 2.35 3.15 20.87", "Rh 6.05 6.52 21.19", "Al 2.39 9.84 21.39", "Rh -0.05 2.50 21.42", "Al 3.64 5.84 21.61", "Rh -0.06 9.12 21.82", "Al 4.80 1.70 22.00", "Rh 1.14 5.08 22.06", "Al 4.83 8.42 22.53", "Rh 2.36 1.11 22.53", "Al 6.04 4.47 22.66", "Rh 2.33 7.74 22.74", "Al 7.21 0.42 22.79", "Rh 3.60 3.70 22.83", "Rh 3.63 10.29 23.76"]}, "run_times": ["search for the boundary's low forms, on the learned potential NEP89 (in LAMMPS) and the learned potential PET-MAD, 2 runs: 499 to 553 s each on 16 vCPUs (AMD EPYC, Intel Xeon).", "r²SCAN relaxation of the bulk, in our DFT code (2 atoms): 17 s on 16 vCPUs (AMD EPYC).", "r²SCAN relaxation of one form of the boundary, with single points of it and of the perfect crystal, in our DFT code, 3 runs (136 to 140 atoms): 161 to 330 s each on 32 vCPUs (AMD EPYC, Intel Xeon).", "r²SCAN single points of the bicrystal and the perfect crystal, in our DFT code, 3 runs (136 to 140 atoms): 948 to 1,017 s each on 32 vCPUs (AMD EPYC, Intel Xeon).", "search for the weakest cut, on the learned potential PET-MAD (136 atoms): 126 s on 16 vCPUs (AMD EPYC).", "r²SCAN relaxation and single point of the cleaved cell, in our DFT code, 2 runs (136 atoms): 1,124 to 1,190 s each on 32 vCPUs (AMD EPYC).", "PBEsol relaxation of the bulk, in our DFT code (2 atoms): 13 s on 16 vCPUs (AMD EPYC).", "PBEsol single points of the bicrystal and the perfect crystal, in our DFT code (136 atoms): 344 s on 32 vCPUs (AMD EPYC).", "PBEsol single point of the cleaved cell, in our DFT code (136 atoms): 234 s on 32 vCPUs (AMD EPYC).", "RPBE relaxation of the bulk, in our DFT code (2 atoms): 14 s on 16 vCPUs (AMD EPYC).", "RPBE single points of the bicrystal and the perfect crystal, in our DFT code (136 atoms): 811 s on 32 vCPUs (Intel Xeon).", "RPBE single point of the cleaved cell, in our DFT code (136 atoms): 371 s on 32 vCPUs (Intel Xeon)."]}